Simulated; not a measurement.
{"formula": "RaAc2F8", "space_group": "C2/m", "property": "orbital make-up of the electronic states", "method": {"name": "r²SCAN, with Löwdin's projections of the states", "program": "our DFT code", "known_error": "In our tests on 61 crystals, our DFT code and VASP agreed within 0.05 eV on a centre and 1 point on a share nine times in ten, but another choice of orbitals often changes a share by 10 to 60% of itself, and typically moves a centre by 0.1 eV, or by 0.3 for an early metal's d and 0.7 for a metal's p."}, "notes": ["Our DFT code projects the states on free atoms' orbitals, made orthogonal by Löwdin's method, and our own script averages over energy, so counts and shares are approximate.", "A shell's centre is the mean energy of the middle 80% of its filled states, over all its element's atoms, and its marks are the means around their 10% and 90% points. Its count includes its share of the bonds, so a formally empty shell has one too.", "What a shell has below the lowest energy that is counted, as in the 2s bands of N, O and F, is left out, so its count can be short.", "Energies are from the valence-band top, and states are counted down to −12 eV. A shell may have gaps between its marks, so its centre is a mean and needn't be a level. Weight in a distant band can pull a mark far out, and the centre too.", "The shares of the highest filled and the lowest empty state are means over any states that are degenerate with them. Those within 0.3 eV can differ, since a flatter band nearby can outweigh that state.", "The empty d shell of Ra is projected on for the shares, and not for the counts.", "The d shells of Ra and Ac are wide enough to take in part of the neighbours' states, so their weight in the filled states can be too high.", "The f shell of Ac is empty in the free atom, so its count is mixed in from other states, and its weight in the filled states depends much on the projection.", "The values leave out spin–orbit coupling.", "The remaining notes are on the crystal's structure and ground state.", "Nearly all the compounds of Ra from which the hull is built are copies of like elements' compounds, so a missing competing phase is likelier than usual.", "The gap of a halide in r²SCAN is typically 25 to 35% too narrow, by our tests."], "caution": "Some of these results are doubtful; see the notes after them.", "values": {"filled_shells": {"Ac 6d": {"electrons_per_atom": 0.9, "centre_eV": -1.86, "lower_mark_eV": -3.0, "upper_mark_eV": -1.0}, "Ac 5f": {"electrons_per_atom": 0.4, "centre_eV": -1.32, "lower_mark_eV": -3.5, "upper_mark_eV": -0.5}, "F 2p": {"electrons_per_atom": 5.6, "centre_eV": -1.17, "lower_mark_eV": -2.2, "upper_mark_eV": -0.4}}, "shares_within_0.3_eV_of_the_valence_band_top_percent": {"F 2p": 94, "Ac 5f": 1, "the rest": 5}, "shares_within_0.3_eV_of_the_conduction_band_bottom_percent": {"Ac 6d": 13, "F 2p": 2, "Ac 5f": 1, "Ra 6d": 1, "the rest": 84}, "shares_of_the_highest_filled_state_percent": {"F 2p": 93, "Ac 5f": 1, "the rest": 6}, "shares_of_the_lowest_empty_state_percent": {"Ac 6d": 10, "Ac 5f": 1, "F 2p": 1, "the rest": 88}}, "structure": {"cell": {"a": 7.603, "b": 11.447, "c": 4.569, "beta": 101.77}, "sites": [["Ra", "2a", 0, 0, 0], ["Ac", "4h", 0, 0.3233, 0.5], ["F", "4g", 0, 0.243, 0], ["F", "4i", 0.3754, 0, 0.2032], ["F", "8j", 0.1852, 0.1363, 0.5641]], "relaxed_in": "r²SCAN", "starting_structure": "a guess, made by putting other elements into another crystal's structure, with its cell estimated from like compounds, by learned potentials and a fit to DFT's volumes"}, "ground_state": {"method": "r²SCAN", "program": "our DFT code", "energy_above_hull_meV_per_atom": 52, "magnetic_order": "none"}, "notes_on_the_results": {"notes": ["The rest of the states lies in shells that aren't named, such as most elements' outer s, or in no orbital, as between the atoms. At the conduction-band bottom it is so large that the named shells are a poor description. Most metals' empty p shells aren't projected on, so their neighbours' counts and shares take in part of that weight."]}, "run_times": {"this_property": ["Our DFT code, r²SCAN single point with density of states, 2 runs (11 atoms, 96 k-points, 1,053-point k-mesh for the density of states): 44 to 53 s each on 16 vCPUs (Intel Xeon).", "Of these, the runs added for the analysis of the shells (methods run: r²SCAN) used 14 vCPU-minutes.", "Of these, the runs added for the analysis of the band edges (methods run: r²SCAN) used 12 vCPU-minutes.", "A calculation may also rest on runs that weren't added for it."]}}